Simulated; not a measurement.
{"material": "P31c Si₃N₄(10-10) on P4/nmm LaCuOS(102)", "family": "junctions of semiconductors and insulators", "design": {"substrate": "LaCuOS", "film": "Si3N4 P31c", "fit": 1}, "method": "One abrupt interface between two stoichiometric slabs in vacuum, at 0 K, with the film strained to the substrate. Indices are on the axes of each space group's standard setting. Each crystal was relaxed beforehand in r²SCAN+rVV10 in VASP. The learned potential PET-MAD ranked its faces and endings, and with D3 chose the arrangement, and but for magnetic metals and some other magnets set the film's thinning and inner displacements and each slab's far face, which DFT holds as they are. r²SCAN+rVV10 in our DFT code (PAW, 480 eV, dipole correction) relaxed up to 6 Å on each side of the interface, and the same atoms of each slab alone, for up to three pairs of endings. The values are those of the pair with the highest work of separation less the cost of its two cuts, which is the potential's less what the bare slabs gain in DFT. Band edges are those of the unstrained bulk crystals in HSE06, plus any spin–orbit shift from r²SCAN in VASP, lined up by the atoms' potentials in each slab's middle, and followed to the interface along any field there.", "check_against_measurements": {"summary": "The valence offsets were compared with published measurements on 103 pairs, whatever face was measured, and the conduction offsets on 40, many of them derived from measured gaps. They were 0.91 and 0.93 eV off (root mean square). Half of the valence offsets were within 0.38 eV, but 19 missed by over 1 eV, and the worst by 3.9 eV. Sorted afterwards, those with a face that is said to be made neutral by a partly filled plane, or with a warning of a field, did no better than predicting no change, and those with a gap of over 6 eV were about 1.2 eV off. The work and the dipole are unchecked. About a fifth of the library was added after this comparison: most of its magnets, ordered alloys and semimetals, every crystal of over 24 atoms, and those with Pr, Nd or a noble gas.", "properties": {"valence offset": {"bar": "missed, with a mean error in a change of 0.92 eV, against a bar of 0.35 and 1.76 for predicting no change", "least_change_taken_as_resolved": "0.95 eV"}, "conduction offset": {"bar": "missed, with a mean error in a change of 0.70 eV, against a bar of 0.35 and 1.42 for predicting no change", "least_change_taken_as_resolved": "0.95 eV"}}}, "warnings": ["Only those faces of Si₃N₄ that have small cells were tried, so it may have one of lower energy.", "Nothing tests how far the two crystals would react in time, or whether this interface could be grown. Other faces, endings or oxygen contents can give very different values."], "caution": "Some of these results are doubtful; see the notes after them.", "substrate": {"formula": "LaCuOS", "space_group": "P4/nmm", "lattice_lengths_A": [3.965, 3.965, 8.464], "face": "(102)", "cells_in_the_ending": 1, "outer_planes_before_relaxing": "CuO, LaS at 0.6 Å, LaS at 0.9 Å, CuO at 1.4 Å", "on_the_relaxed_bare_face": "each element's outermost atom lies at a depth of 0.0 Å for O, 0.6 Å for Cu, 0.6 Å for S and 0.7 Å for La", "hse06_gap_eV": 2.86, "r2scan_rvv10_gap_without_spin_orbit_coupling_eV": 1.91, "spin_orbit_coupling_included": true, "bare_ionisation_energy_eV": 4.62, "bare_electron_affinity_eV": 1.76}, "film": {"formula": "Si3N4", "space_group": "P31c", "lattice_lengths_A": [7.744, 7.744, 5.614], "face": "(10-10)", "cells_in_the_ending": 1, "outer_planes_before_relaxing": "Si, SiN at 0.7 Å, N₄ at 1.2 Å, Si at 1.7 Å (the cut goes through a plane of Si₂, and leaves it partly filled, with Si)", "on_the_relaxed_bare_face": "each element's outermost atom lies at a depth of 0.0 Å for Si and 0.1 Å for N", "note": "The lattice lengths are the unstrained crystal's, and the bare levels the strained film's.", "hse06_gap_eV": 6.14, "r2scan_rvv10_gap_without_spin_orbit_coupling_eV": 5.31, "spin_orbit_coupling_included": false, "bare_ionisation_energy_eV": 6.9, "bare_electron_affinity_eV": 0.76}, "fit": "2 cells of Si₃N₄(10-10) on 2 of LaCuOS(102), with [1-210] along [010], in 92.0 Å² and 280 atoms; the film is strained by +3.3% and +2.4% in the plane and −1.7% along its normal", "values": {"valence_offset_eV": -1.75, "conduction_offset_eV": 1.53, "work_of_separation_J_per_m2": 1.63, "shortest_distance_across_A": 1.59, "interface_dipole_eV": 0.53, "alignment": "straddling (type I), with the lower conduction edge in LaCuOS and the higher valence edge in LaCuOS"}, "standard_errors": {}, "definitions": {"valence_offset_eV": "The film's valence edge less the substrate's.", "conduction_offset_eV": "The film's conduction edge less the substrate's.", "work_of_separation_J_per_m2": "The energy to part the interface into two relaxed slabs, with the film still strained.", "shortest_distance_across_A": "The shortest distance between an atom of the substrate and one of the film.", "interface_dipole_eV": "How far joining raises the film's levels against the substrate's, from where a common vacuum level puts them."}, "search": ["the learned potential PET-MAD, with D3's dispersion, relaxed 32 placings of 2 pairs of endings, and has a work of separation of 1.77 J/m² for this one", "LaCuOS ends, before relaxing and in one cell of its face, in CuO, LaS at 0.6 Å, LaS at 0.9 Å, CuO at 1.4 Å", "Si₃N₄ ends, before relaxing and in one cell of its face, in Si, SiN at 0.7 Å, N₄ at 1.2 Å, Si at 1.7 Å (the cut goes through a plane of Si₂, and leaves it partly filled, with Si)"], "other_endings": ["in the same DFT with Si₃N₄ ending in N₂, Si₂N at 0.5 Å, Si at 1.1 Å, Si at 1.7 Å (the cut goes through a plane of N₄, and leaves it partly filled, with N₂), which ranks 0.98 J/m² behind: valence offset −1.52 eV, conduction offset +1.77 eV, dipole +3.27 eV and work of separation 1.20 J/m², with a bare ionisation energy of 9.41 eV for Si₃N₄ and Si–O nearest across (its joined cell's furthest atom, of O, moved 1.08 Å; less sure, for a field in a slab, next to no gap in the joined cell and states deep in a bare slab's gap)"], "bonding": "shortest distance across 1.59 Å (Si–O, the film's atom first); contacts within 1.17 times their covalent radii and 0.7 Å of both atoms' shortest: Si–O 1.1 per nm² at 1.59 Å, Si–S 1.1 per nm² at 2.19 Å, N–Cu 1.1 per nm² at 2.26 Å, N–La 5.4 per nm² at 2.48–3.25 Å, Si–Cu 1.1 per nm² at 2.60 Å", "structure": {"cell_A": [[7.929, 0.0, 0.0], [0.0, 11.598, 0.0], [0.0, 0.0, 53.76]], "symbols": "Cu O S La La S Cu O Cu O S La La S Cu O Cu O S La La S Cu O Cu O S La La S Cu O Cu O S La La S Cu O Cu O S La La S Cu O Cu O S La La S Cu O Cu O S La La S Cu O Cu O S La La S Cu O Cu O S La La S Cu O Cu O S La La S Cu O Cu O S La La S Cu O Cu O S La La S Cu O Cu O S La La S Cu O Si Si N N N N N Si Si Si Si N N N N N N Si Si Si Si N N N N N Si Si Si Si N N N N N Si Si Si Si N N N N N N Si Si Si Si N N N N N Si Si Si Si N N N N N Si Si Si Si N N N N N N Si Si Si Si N N N N N Si Si Si Si N N N N N Si Si Si Si N N N N N N Si Si Si Si N N N N N Si Si Si Si N N N N N Si Si Si Si N N N N N N Si Si Si Si N N N N N Si Si Si Si N N N N N Si Si Si Si N N N N N N Si Si Si Si N N N N N Si Si", "substrate_atoms": 112, "positions_from_the_learned_potential_A": [[0.0, 7.12, 7.86], [7.93, 1.16, 7.28], [0.0, 9.42, 7.88], [7.93, 3.4, 7.97], [1.98, 0.24, 8.07], [1.99, 5.98, 8.14], [1.98, 8.5, 8.87], [1.98, 2.49, 8.75], [0.0, 9.7, 10.23], [7.93, 3.83, 10.21], [0.01, 0.43, 10.73], [7.93, 6.14, 10.81], [1.98, 2.91, 11.11], [1.99, 8.67, 11.2], [1.98, 11.01, 11.63], [1.98, 5.19, 11.66], [0.0, 0.76, 13.1], [0.0, 6.56, 13.1], [0.0, 3.1, 13.63], [0.0, 8.83, 13.68], [1.98, 5.63, 13.97], [1.98, 11.37, 14.02], [1.98, 2.11, 14.55], [1.98, 7.91, 14.55], [0.0, 3.47, 15.99], [0.0, 9.27, 15.99], [0.0, 5.81, 16.52], [0.0, 11.54, 16.57], [1.98, 8.34, 16.86], [1.98, 2.48, 16.91], [1.98, 4.82, 17.44], [1.98, 10.62, 17.44], [0.0, 6.18, 18.89], [0.0, 0.38, 18.89], [0.0, 8.52, 19.41], [0.0, 2.66, 19.47], [1.98, 11.05, 19.75], [1.98, 5.19, 19.81], [1.98, 7.53, 20.33], [1.98, 1.73, 20.33], [0.01, 8.85, 21.73], [7.92, 3.05, 21.84], [7.87, 11.21, 22.24], [0.03, 5.33, 22.39], [2.02, 2.18, 22.63], [1.99, 7.82, 22.64], [1.97, 10.17, 22.96], [2.01, 4.44, 23.3], [7.61, 11.54, 24.54], [0.04, 5.79, 24.69], [7.74, 2.0, 25.6], [0.12, 8.19, 24.92], [2.09, 5.06, 25.7], [1.77, 10.58, 25.29], [2.05, 1.2, 25.64], [1.84, 7.4, 26.17], [3.97, 7.12, 7.86], [3.96, 1.16, 7.28], [3.97, 9.42, 7.88], [3.96, 3.4, 7.97], [5.94, 0.24, 8.07], [5.95, 5.98, 8.14], [5.95, 8.5, 8.87], [5.95, 2.49, 8.75], [3.97, 9.7, 10.23], [3.96, 3.83, 10.21], [3.97, 0.43, 10.73], [3.96, 6.14, 10.81], [5.94, 2.91, 11.11], [5.95, 8.67, 11.2], [5.95, 11.01, 11.63], [5.95, 5.19, 11.66], [3.96, 0.76, 13.1], [3.96, 6.56, 13.1], [3.96, 3.1, 13.63], [3.96, 8.83, 13.68], [5.95, 5.63, 13.97], [5.95, 11.37, 14.02], [5.95, 2.11, 14.55], [5.95, 7.91, 14.55], [3.96, 3.47, 15.99], [3.96, 9.27, 15.99], [3.96, 5.81, 16.52], [3.96, 11.54, 16.57], [5.95, 8.34, 16.86], [5.95, 2.48, 16.91], [5.95, 4.82, 17.44], [5.95, 10.62, 17.44], [3.96, 6.18, 18.89], [3.96, 0.38, 18.89], [3.96, 8.52, 19.41], [3.96, 2.66, 19.47], [5.95, 11.05, 19.75], [5.95, 5.19, 19.81], [5.95, 7.53, 20.33], [5.95, 1.73, 20.33], [4.0, 8.85, 21.78], [3.98, 3.12, 21.78], [3.95, 11.23, 22.17], [3.99, 5.41, 22.55], [5.9, 2.13, 22.65], [6.0, 7.85, 22.67], [5.87, 10.15, 23.18], [5.97, 4.39, 23.34], [3.85, 11.19, 24.48], [4.07, 5.8, 24.89], [3.81, 2.47, 25.17], [3.51, 8.74, 26.71], [5.99, 4.89, 25.6], [5.73, 10.55, 25.57], [4.9, 0.97, 26.4], [6.39, 7.23, 26.27], [6.94, 4.55, 46.48], [0.56, 1.53, 45.91], [7.22, 0.42, 46.38], [7.76, 3.19, 46.07], [2.07, 1.15, 46.26], [5.3, 10.45, 46.06], [4.67, 1.81, 45.69], [5.67, 0.5, 45.47], [4.8, 3.36, 44.97], [7.73, 3.31, 44.24], [3.05, 1.55, 44.98], [3.2, 3.29, 44.32], [0.48, 1.76, 44.1], [6.1, 0.38, 43.81], [6.08, 3.37, 43.8], [0.66, 10.53, 43.82], [3.29, 0.29, 43.7], [2.39, 4.56, 43.41], [7.75, 0.4, 43.3], [4.76, 0.41, 42.74], [5.75, 3.34, 42.13], [4.83, 10.56, 41.75], [4.86, 1.86, 41.78], [2.14, 4.26, 41.67], [7.83, 0.33, 41.59], [7.29, 3.25, 41.28], [0.53, 4.56, 41.05], [3.52, 4.56, 40.65], [7.48, 1.66, 40.49], [4.49, 1.66, 40.1], [3.33, 0.35, 39.86], [3.87, 3.23, 39.56], [6.1, 1.37, 39.47], [0.92, 10.58, 39.36], [0.86, 1.86, 39.34], [1.81, 0.45, 38.97], [0.8, 3.34, 38.38], [3.81, 3.35, 37.82], [6.33, 1.69, 37.78], [7.16, 3.25, 37.58], [4.65, 1.88, 37.3], [2.16, 0.45, 37.28], [2.15, 3.35, 37.28], [4.65, 10.58, 37.26], [7.16, 0.35, 36.97], [6.33, 4.59, 36.77], [3.81, 0.45, 36.73], [0.81, 0.44, 36.17], [1.81, 3.35, 35.58], [0.86, 10.56, 35.21], [0.93, 1.87, 35.19], [6.1, 4.26, 35.08], [3.87, 0.33, 34.99], [3.33, 3.25, 34.69], [4.49, 4.56, 34.45], [7.48, 4.56, 34.06], [3.52, 1.66, 33.9], [0.53, 1.66, 33.51], [7.29, 0.35, 33.27], [7.84, 3.24, 32.96], [2.15, 1.4, 32.82], [4.87, 10.58, 32.77], [4.82, 1.87, 32.77], [5.76, 0.45, 32.39], [4.75, 3.32, 31.78], [7.75, 3.32, 31.24], [2.39, 1.69, 31.1], [3.29, 3.21, 30.77], [0.68, 1.88, 30.69], [6.1, 0.48, 30.71], [6.09, 3.26, 30.71], [0.53, 10.5, 30.43], [3.23, 0.42, 30.19], [3.03, 4.5, 29.53], [7.74, 0.47, 30.2], [4.85, 0.46, 29.51], [5.69, 3.34, 29.04], [4.66, 10.44, 28.88], [5.35, 1.7, 28.35], [2.0, 4.27, 28.21], [7.82, 0.31, 28.44], [7.19, 3.35, 28.16], [0.44, 4.51, 28.67], [7.07, 1.65, 27.65], [6.94, 10.35, 46.48], [0.56, 7.33, 45.91], [7.22, 6.22, 46.38], [7.76, 8.99, 46.07], [2.07, 6.95, 46.26], [5.3, 4.65, 46.06], [4.67, 7.61, 45.69], [5.67, 6.3, 45.47], [4.8, 9.16, 44.97], [7.73, 9.11, 44.24], [3.05, 7.35, 44.98], [3.2, 9.09, 44.32], [0.48, 7.56, 44.1], [6.1, 6.18, 43.81], [6.08, 9.17, 43.8], [0.66, 4.73, 43.82], [3.29, 6.09, 43.7], [2.39, 10.36, 43.41], [7.75, 6.2, 43.3], [4.76, 6.21, 42.74], [5.75, 9.14, 42.13], [4.83, 4.76, 41.75], [4.86, 7.66, 41.78], [2.14, 10.06, 41.67], [7.83, 6.13, 41.59], [7.29, 9.04, 41.28], [0.53, 10.36, 41.05], [3.52, 10.36, 40.65], [7.48, 7.46, 40.49], [4.49, 7.46, 40.1], [3.33, 6.14, 39.86], [3.87, 9.03, 39.56], [6.1, 7.16, 39.47], [0.92, 4.78, 39.36], [0.86, 7.66, 39.34], [1.81, 6.25, 38.97], [0.8, 9.14, 38.38], [3.81, 9.15, 37.82], [6.33, 7.49, 37.78], [7.16, 9.05, 37.58], [4.65, 7.68, 37.3], [2.16, 6.25, 37.28], [2.15, 9.15, 37.28], [4.65, 4.78, 37.26], [7.16, 6.15, 36.97], [6.33, 10.39, 36.77], [3.81, 6.25, 36.73], [0.81, 6.24, 36.17], [1.81, 9.14, 35.58], [0.86, 4.76, 35.21], [0.93, 7.67, 35.19], [6.1, 10.06, 35.08], [3.87, 6.13, 34.99], [3.33, 9.04, 34.69], [4.49, 10.36, 34.45], [7.48, 10.36, 34.06], [3.52, 7.46, 33.9], [0.53, 7.46, 33.51], [7.29, 6.14, 33.27], [7.89, 9.05, 32.98], [2.15, 7.17, 32.85], [4.86, 4.76, 32.76], [4.84, 7.66, 32.82], [5.75, 6.24, 32.43], [4.78, 9.11, 31.86], [7.81, 9.14, 31.26], [2.39, 7.46, 31.14], [3.3, 8.99, 30.9], [0.68, 7.66, 30.73], [6.07, 6.28, 30.77], [6.14, 9.1, 30.83], [0.48, 4.7, 30.45], [3.19, 6.19, 30.21], [3.05, 10.28, 29.7], [7.7, 6.27, 30.26], [4.81, 6.27, 29.6], [5.75, 9.18, 29.18], [4.67, 4.7, 28.8], [5.17, 7.63, 28.58], [2.1, 9.82, 28.37], [7.63, 6.12, 28.51], [7.22, 9.07, 28.24], [0.51, 10.24, 28.63], [6.77, 7.43, 27.81]], "relaxed_positions_A": [[0.0, 7.12, 7.86], [7.93, 1.16, 7.28], [0.0, 9.42, 7.88], [7.93, 3.4, 7.97], [1.98, 0.24, 8.07], [1.99, 5.98, 8.14], [1.98, 8.5, 8.87], [1.98, 2.49, 8.75], [0.0, 9.7, 10.23], [7.93, 3.83, 10.21], [0.01, 0.43, 10.73], [7.93, 6.14, 10.81], [1.98, 2.91, 11.11], [1.99, 8.67, 11.2], [1.98, 11.01, 11.63], [1.98, 5.19, 11.66], [0.0, 0.76, 13.1], [0.0, 6.56, 13.1], [0.0, 3.1, 13.63], [0.0, 8.83, 13.68], [1.98, 5.63, 13.97], [1.98, 11.37, 14.02], [1.98, 2.11, 14.55], [1.98, 7.91, 14.55], [0.0, 3.47, 15.99], [0.0, 9.27, 15.99], [0.0, 5.81, 16.52], [0.0, 11.54, 16.57], [1.98, 8.34, 16.86], [1.98, 2.48, 16.91], [1.98, 4.82, 17.44], [1.98, 10.62, 17.44], [0.0, 6.18, 18.89], [0.0, 0.38, 18.89], [0.0, 8.52, 19.41], [0.0, 2.66, 19.47], [1.98, 11.05, 19.75], [1.98, 5.19, 19.81], [1.98, 7.53, 20.33], [1.98, 1.73, 20.33], [0.01, 8.86, 21.72], [7.92, 3.06, 21.86], [7.88, 11.21, 22.26], [0.03, 5.33, 22.4], [2.02, 2.18, 22.64], [1.99, 7.82, 22.65], [2.0, 10.13, 23.02], [2.01, 4.45, 23.33], [7.64, 11.53, 24.56], [0.03, 5.78, 24.73], [7.77, 1.98, 25.64], [0.09, 8.17, 24.93], [2.08, 5.05, 25.7], [1.77, 10.57, 25.34], [2.19, 1.13, 25.7], [1.82, 7.4, 26.23], [3.97, 7.12, 7.86], [3.96, 1.16, 7.28], [3.97, 9.42, 7.88], [3.96, 3.4, 7.97], [5.94, 0.24, 8.07], [5.95, 5.98, 8.14], [5.95, 8.5, 8.87], [5.95, 2.49, 8.75], [3.97, 9.7, 10.23], [3.96, 3.83, 10.21], [3.97, 0.43, 10.73], [3.96, 6.14, 10.81], [5.94, 2.91, 11.11], [5.95, 8.67, 11.2], [5.95, 11.01, 11.63], [5.95, 5.19, 11.66], [3.96, 0.76, 13.1], [3.96, 6.56, 13.1], [3.96, 3.1, 13.63], [3.96, 8.83, 13.68], [5.95, 5.63, 13.97], [5.95, 11.37, 14.02], [5.95, 2.11, 14.55], [5.95, 7.91, 14.55], [3.96, 3.47, 15.99], [3.96, 9.27, 15.99], [3.96, 5.81, 16.52], [3.96, 11.54, 16.57], [5.95, 8.34, 16.86], [5.95, 2.48, 16.91], [5.95, 4.82, 17.44], [5.95, 10.62, 17.44], [3.96, 6.18, 18.89], [3.96, 0.38, 18.89], [3.96, 8.52, 19.41], [3.96, 2.66, 19.47], [5.95, 11.05, 19.75], [5.95, 5.19, 19.81], [5.95, 7.53, 20.33], [5.95, 1.73, 20.33], [4.0, 8.85, 21.79], [3.98, 3.13, 21.8], [3.95, 11.23, 22.2], [3.99, 5.41, 22.54], [5.91, 2.13, 22.66], [5.99, 7.86, 22.68], [5.86, 10.17, 23.2], [5.96, 4.4, 23.36], [3.85, 11.12, 24.5], [4.06, 5.83, 24.96], [3.83, 2.53, 25.24], [3.51, 8.69, 26.71], [5.98, 4.88, 25.61], [5.76, 10.53, 25.59], [4.96, 0.95, 26.32], [6.38, 7.22, 26.33], [6.94, 4.55, 46.54], [0.55, 1.53, 45.97], [7.21, 0.42, 46.44], [7.76, 3.19, 46.14], [2.07, 1.15, 46.32], [5.29, 10.45, 46.12], [4.67, 1.81, 45.76], [5.67, 0.5, 45.53], [4.79, 3.36, 45.04], [7.72, 3.31, 44.31], [3.04, 1.55, 45.05], [3.19, 3.29, 44.38], [0.47, 1.76, 44.17], [6.1, 0.38, 43.87], [6.08, 3.37, 43.86], [0.66, 10.53, 43.88], [3.29, 0.29, 43.76], [2.39, 4.56, 43.48], [7.74, 0.4, 43.37], [4.75, 0.41, 42.81], [5.74, 3.34, 42.19], [4.82, 10.56, 41.82], [4.86, 1.86, 41.85], [2.13, 4.26, 41.74], [7.83, 0.33, 41.65], [7.29, 3.24, 41.34], [0.52, 4.56, 41.11], [3.51, 4.56, 40.72], [7.48, 1.66, 40.56], [4.49, 1.66, 40.17], [3.32, 0.35, 39.93], [3.86, 3.23, 39.62], [6.1, 1.37, 39.54], [0.92, 10.58, 39.42], [0.85, 1.86, 39.41], [1.81, 0.45, 39.04], [0.8, 3.34, 38.45], [3.8, 3.35, 37.89], [6.33, 1.69, 37.85], [7.16, 3.25, 37.65], [4.64, 1.88, 37.36], [2.15, 0.45, 37.34], [2.15, 3.35, 37.34], [4.64, 10.58, 37.32], [7.16, 0.35, 37.04], [6.33, 4.59, 36.84], [3.81, 0.45, 36.8], [0.8, 0.44, 36.24], [1.81, 3.34, 35.65], [0.85, 10.56, 35.28], [0.92, 1.87, 35.26], [6.1, 4.26, 35.15], [3.87, 0.33, 35.06], [3.32, 3.24, 34.75], [4.49, 4.56, 34.52], [7.48, 4.56, 34.12], [3.52, 1.66, 33.96], [0.52, 1.66, 33.57], [7.29, 0.35, 33.34], [7.84, 3.24, 33.03], [2.14, 1.41, 32.89], [4.86, 10.58, 32.84], [4.81, 1.86, 32.83], [5.76, 0.45, 32.45], [4.75, 3.31, 31.84], [7.75, 3.31, 31.29], [2.39, 1.69, 31.16], [3.29, 3.2, 30.84], [0.67, 1.87, 30.76], [6.1, 0.48, 30.78], [6.09, 3.26, 30.78], [0.52, 10.5, 30.48], [3.23, 0.42, 30.26], [3.03, 4.5, 29.59], [7.74, 0.46, 30.25], [4.85, 0.46, 29.56], [5.7, 3.33, 29.09], [4.66, 10.45, 28.94], [5.36, 1.7, 28.42], [2.01, 4.27, 28.26], [7.81, 0.32, 28.5], [7.2, 3.35, 28.2], [0.44, 4.52, 28.73], [7.06, 1.65, 27.68], [6.94, 10.35, 46.54], [0.55, 7.33, 45.97], [7.21, 6.22, 46.44], [7.76, 8.99, 46.14], [2.07, 6.95, 46.32], [5.29, 4.65, 46.12], [4.67, 7.61, 45.76], [5.67, 6.3, 45.53], [4.79, 9.16, 45.04], [7.72, 9.11, 44.31], [3.04, 7.35, 45.05], [3.19, 9.09, 44.38], [0.47, 7.56, 44.17], [6.1, 6.18, 43.87], [6.08, 9.17, 43.86], [0.66, 4.73, 43.88], [3.29, 6.09, 43.76], [2.39, 10.36, 43.48], [7.74, 6.2, 43.37], [4.75, 6.21, 42.81], [5.74, 9.14, 42.19], [4.82, 4.76, 41.82], [4.86, 7.66, 41.85], [2.13, 10.06, 41.74], [7.83, 6.13, 41.65], [7.29, 9.04, 41.34], [0.52, 10.36, 41.11], [3.51, 10.36, 40.72], [7.48, 7.46, 40.56], [4.49, 7.46, 40.17], [3.32, 6.14, 39.93], [3.86, 9.03, 39.62], [6.1, 7.16, 39.54], [0.92, 4.78, 39.42], [0.85, 7.66, 39.41], [1.81, 6.25, 39.04], [0.8, 9.14, 38.45], [3.8, 9.15, 37.89], [6.33, 7.49, 37.85], [7.16, 9.05, 37.65], [4.64, 7.68, 37.36], [2.15, 6.25, 37.34], [2.15, 9.15, 37.34], [4.64, 4.78, 37.32], [7.16, 6.15, 37.04], [6.33, 10.39, 36.84], [3.81, 6.25, 36.8], [0.8, 6.24, 36.24], [1.81, 9.14, 35.65], [0.85, 4.76, 35.28], [0.92, 7.67, 35.26], [6.1, 10.06, 35.15], [3.87, 6.13, 35.06], [3.32, 9.04, 34.75], [4.49, 10.36, 34.52], [7.48, 10.36, 34.12], [3.52, 7.46, 33.96], [0.52, 7.46, 33.57], [7.29, 6.14, 33.34], [7.88, 9.05, 33.04], [2.15, 7.18, 32.92], [4.86, 4.76, 32.83], [4.84, 7.66, 32.89], [5.74, 6.24, 32.5], [4.78, 9.11, 31.91], [7.8, 9.13, 31.32], [2.39, 7.46, 31.2], [3.3, 8.99, 30.96], [0.68, 7.66, 30.8], [6.07, 6.28, 30.84], [6.14, 9.1, 30.88], [0.48, 4.7, 30.51], [3.2, 6.18, 30.29], [3.04, 10.28, 29.74], [7.7, 6.27, 30.32], [4.81, 6.27, 29.66], [5.75, 9.18, 29.23], [4.67, 4.7, 28.87], [5.18, 7.62, 28.64], [2.1, 9.81, 28.42], [7.64, 6.13, 28.57], [7.22, 9.07, 28.3], [0.52, 10.24, 28.68], [6.78, 7.42, 27.86]], "largest_force_eV_per_A": 0.058}, "notes_on_the_results": {"warnings": ["Alone, the slab of Si₃N₄ has states deep in its gap, as a face that isn't fully reconstructed does. Its bare levels, the dipole and the work may therefore be far from a real surface's, and so may the line-up where the crystals hardly bond.", "The joined cell has rearranged, moving an atom of La in LaCuOS by 1.6 Å, and another search could end elsewhere.", "The crystals have begun to react or mix, and the values include that. These atoms have lost at least half of their shortest bonds to their own crystal, and are bonded to the other: 1 La of LaCuOS (from O to N)."]}, "run_times": ["structure search with the learned potential PET-MAD and D3 (280 atoms): 1,010 s on 16 vCPUs (Intel Xeon).", "r²SCAN+rVV10 potentials and edges of a bulk crystal in our DFT code, 2 runs (8 to 28 atoms): 4 to 8 s each on 16 vCPUs (AMD EPYC).", "HSE06 band edges of a bulk crystal in our DFT code, 2 runs (8 to 28 atoms): 9 to 12 s each on 16 vCPUs (AMD EPYC).", "r²SCAN+rVV10 relaxation of a slab in our DFT code, 5 runs (112 to 280 atoms): 109 to 1,904 s each on 16 vCPUs (AMD EPYC).", "r²SCAN+rVV10 single point of a slab in our DFT code, 5 runs (112 to 280 atoms): 95 to 664 s each on 16 vCPUs (AMD EPYC, Intel Xeon)."]}